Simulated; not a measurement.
{"solid": "TiH2", "about": "A crystal that was tested as a rival to conductors in their atomic layer deposition. It may be unstable, or no solid at these temperatures. It was relaxed from 2 structures of databases, of which the lowest goes on, with no shaking. No other forms were searched, so this needn't be the lowest or the usual one.", "method": "Plane-wave PAW DFT, with no Hubbard U or spin–orbit coupling. rev-vdW-DF2 made the structures, and the other functionals are single points on those. Each energy had a search for lower electronic states, and is extrapolated to no smearing. optB88-vdW is close kin to rev-vdW-DF2, so their agreement shows little, and RPBE has no dispersion, which leaves layered and molecular crystals strained or unbound. Every functional's thermal terms come from rev-vdW-DF2's harmonic phonons (by phonopy), at a fixed volume, with no electronic, magnetic or configurational entropy. Melting, sublimation and other changes of phase are ignored.", "lab_check": "This sort of solid hasn't been checked against measurements here.", "formation_in_eV_an_atom": {"from": "solid Ti and H₂ as an ideal gas at 1 bar", "static_energy": {"rev-vdW-DF2": -0.524, "r²SCAN+rVV10": -0.576, "optB88-vdW": -0.526, "RPBE": -0.397}, "agreement_on_that": "The methods agree on the sign, and range over 0.18 eV an atom, or 35% of their mean.", "enthalpy_at_298_K": {"rev-vdW-DF2": -0.487, "r²SCAN+rVV10": -0.539, "optB88-vdW": -0.489, "RPBE": -0.36}, "free_energy_at_200_°C": {"rev-vdW-DF2": -0.264, "r²SCAN+rVV10": -0.316, "optB88-vdW": -0.266, "RPBE": -0.137}, "free_energy_at_300_°C": {"rev-vdW-DF2": -0.214, "r²SCAN+rVV10": -0.266, "optB88-vdW": -0.216, "RPBE": -0.087}, "free_energy_at_400_°C": {"rev-vdW-DF2": -0.164, "r²SCAN+rVV10": -0.216, "optB88-vdW": -0.166, "RPBE": -0.037}}, "in_rev-vdW-DF2": {"space_group": "I4/mmm (139)", "volume_in_Å³_an_atom": 7.11, "shortest_distances_in_Å": {"H–H": 2.095, "H–Ti": 1.909, "Ti–Ti": 3.079}, "structure": {"cell": {"a_Å": 3.079, "b_Å": 3.079, "c_Å": 3.079, "alpha": 117.586, "beta": 117.586, "gamma": 94.234}, "fractional_positions": "Ti 0.0000 0.0000 0.0000; H 0.2500 0.7500 0.5000; H 0.7500 0.2500 0.5000"}, "other_forms": [{"space_group": "Fm-3m (225)", "higher_by_eV_an_atom": 0.002}], "phonons": {"atoms_in_the_supercell": 60, "highest_in_cm⁻¹_with_no_LO–TO_splitting": 1401, "zero_point_energy_in_eV_an_atom": 0.169, "entropy_at_298_K_in_J/K_a_mole_of_formula_units": 26.7}}, "run_times": ["rev-vdW-DF2 relaxation of a crystal, 2 runs (3 atoms): 5 to 6 s each on 16 vCPUs (AMD EPYC).", "rev-vdW-DF2 single point, with a search for lower electronic states, 2 runs (3 atoms): 5 to 7 s each on 16 vCPUs (AMD EPYC).", "r²SCAN+rVV10 single point, with a search for lower electronic states (3 atoms): 7 s on 16 vCPUs (AMD EPYC).", "optB88-vdW single point, with a search for lower electronic states (3 atoms): 8 s on 16 vCPUs (AMD EPYC).", "RPBE single point, with a search for lower electronic states (3 atoms): 6 s on 16 vCPUs (AMD EPYC).", "rev-vdW-DF2 forces for phonopy's finite displacements, in the DFT code (60 atoms): 47 s on 16 vCPUs (AMD EPYC)."]}